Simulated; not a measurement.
{"formula": "Ra2LaTaO6", "space_group": "C2/m", "property": "elastic stiffness", "method": {"name": "r²SCAN, from the stresses under small strains with the atoms relaxed, at 0 K", "program": "dft", "known_error": "In our tests of r²SCAN on semiconductors and insulators without moments, the bulk modulus was typically 6% from the measured one (167 crystals), and the shear modulus 4%, mostly too high (57)."}, "notes": ["The values leave out spin–orbit coupling.", "The remaining notes are on the crystal's structure and ground state.", "Nearly all the compounds of Ra from which the hull is built are copies of like elements' compounds, so a missing competing phase is likelier than usual.", "In a wide-gap oxide of Ti, V, Nb, Ta, Mo or W, the gap in r²SCAN is typically 0 to 15% below the measured edge of absorption, by our tests."], "caution": "Some of these results are doubtful; see the notes after them.", "structure": {"cell": {"a": 10.705, "b": 6.178, "c": 6.212, "beta": 125.33}, "sites": [["Ra", "4i", 0.2493, 0, 0.7479], ["La", "2a", 0, 0, 0], ["Ta", "2d", 0, 0.5, 0.5], ["O", "4i", 0.2725, 0, 0.2321], ["O", "8j", 0.021, 0.271, 0.2943]], "relaxed_in": "r²SCAN", "starting_structure": "a guess, made by putting other elements into another crystal's structure, with its cell estimated from like compounds, by learned potentials and a fit to DFT's volumes"}, "values": {"bulk_modulus_GPa": null, "shear_modulus_GPa": null, "young_modulus_GPa": null, "poisson_ratio": null, "elastically_stable": null, "elastic_constants_GPa": null, "density_g_per_cm3": 8.6}, "ground_state": {"method": "r²SCAN", "program": "dft", "energy_above_hull_meV_per_atom": 0, "magnetic_order": "none"}, "notes_on_the_results": {"notes": ["A strain of about 1% moves atoms by up to 0.33 Å, too far for the stresses to be taken as linear in it, so there are no reliable elastic constants. The crystal is very soft along that motion, or unstable. Atoms of the site O2, counting that element's sites in the structure's order, move furthest, one of them roughly along [112], under the strain ε₅ = +1.5%, ε₆ = −1.5% (x along a and y in the plane of a and b).", "A linear fit to the stresses all the same gives, in GPa, C₁₁ = 211, C₁₂ = 81.2, C₁₃ = 97.5, C₂₂ = 198, C₂₃ = 106, C₃₃ = 203, C₄₄ = 41.0, C₅₅ = 43.1, C₆₆ = 47.8, C₁₅ = 8.4, C₂₅ = −14.4, C₃₅ = −1.1, C₄₆ = −7.7 (atoms relaxed under strains of about 1%, x along a and y in the plane of a and b). Hill's mean of those gives a bulk modulus of 131 GPa and a shear modulus of 46.9 GPa. These numbers may be far off, and don't count as results."]}, "run_times": {"this_property": ["r²SCAN relaxation in a fixed cell for the elastic constants, 8 runs (10 atoms, 5×5×5 k-mesh): from 12 s (5 steps) to 3.2 min (17 steps) on 16 vCPUs, summing to 9.8 min."]}}